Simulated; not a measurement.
{"film": "amorphous In–Ga–Zn oxide (In:Ga:Zn = 10:1:1)", "defect": "an oxygen vacancy", "series": "Oxygen vacancies in amorphous In–Ga–Zn oxide (In:Ga:Zn = 10:1:1), from site to site", "method": "Plane-wave PAW DFT in our DFT code, at the one k-point (¼, ¼, ¼) and at the film's own fixed lattice. r²SCAN found the structures, with the middle of a smooth cutoff at 330 eV in the searches and then at 540 eV. HSE06, DD-PBE0 and HISS are single points at those structures, at 510 eV. DD-PBE0 has 1/ε∞ = 0.25 of exact exchange, by the film's calculated ε∞, and HISS is a double range-separated hybrid. An even number of electrons was relaxed without spin, and then tested for a lower magnetic state in r²SCAN, but in the hybrids only at saddles with a narrow gap. \"HSE06, relaxed\" is no single point, but has each structure converged again in HSE06. At each charge DFT relaxed starting structures about the site, and for a full shell that stayed there a learned potential proposed more. The lowest form at the site was taken, which needn't be the lowest in the cell. Where hops were searched, it then settled, step by step, into any lower minimum that it reaches with its electrons kept, either over less than 0.2 eV or, if that minimum is no hop away, by a way no higher than its lowest hop. Values are for the settled form unless they say otherwise. A vacancy lies at that O site of the perfect film which is left over when all O are matched to those by the least movement, so it can move while trapped electrons stay on some of the same metals. An ionised one often settles at another site, and its main level then includes that move. Annealing, which wasn't done, would let an ionised one find lower sites and the glass close up further about it, and so raise its levels. A hop moves an O or H by over 1.5 Å to another site, or changes what an H is bonded to. It keeps any trapped electrons at every minimum and saddle on its way, and in r²SCAN has a barrier back of at least 0.15 eV. Its barrier is r²SCAN's highest saddle over the start, with no zero-point energy or correction for images. Where it has several, those within 0.1 eV of that one were tested too, and some lower ones, as where its prefactor is large. Its rate adds the waiting time over any of them that lengthens the wait by a quarter or more in some method. An untested one may still be the slowest. A rate is along that one way, and counts no time in any minimum but the start. A hop's end may fall further. A single hop may be undone, so these aren't the activation energies of diffusion. Climbing-image nudged elastic bands (NEBs) ran towards the likeliest neighbouring minima. A saddle was sought at each hump, and any that converged was relaxed down both sides, until saddles, or NEBs with no hump, joined the two ends, or a few rounds had run. The lowest hops found are given, with each sort of end in turn. Rates are from harmonic transition-state theory with quantum modes and no thermal expansion, times Skodje and Truhlar's tunnelling factor for a parabolic barrier. A prefactor is one saddle's rate divided by exp(−barrier/kT), so it includes the zero-point energy, which the barrier leaves out. Every method's rate has r²SCAN's prefactor, in which any other mode within 15 cm⁻¹ of zero counts as 15. The modes are the whole cell's, at the lower cutoff. Structures and charges are r²SCAN's. In, Ga and Zn count as bonded to O within 2.65, 2.35 and 2.5 Å, and to H within 2.45, 2.2 and 2.25. A bond to O is broken or made if it passes that by 0.15 Å on both sides. Coordinates are in Å from the O, the vacant site, the H or the middle of two H.", "film's_making": "The film is modelled by 7 cubic, periodic and stoichiometric cells of 177 atoms, with no surface and no hydrogen of their own. A learned potential cooled each from a melt, at 30 K/ps from 1,900 to 700 K, at no pressure. Most compositions were cooled more slowly, but those like this one then tend to crystallise. 1 more of this film's cells was dropped for beginning to crystallise. r²SCAN relaxed the cells to zero pressure, though a cube keeps a shear stress of about 1 GPa, and aged them: it put a vacancy (neutral, and +2) or a proton at each O, or a hydride beside each metal atom, relaxed, undid that and relaxed again, and kept any form that was over 0.04 eV lower with no O–O or metal–metal bond. A wider search can still find lower ones. A sputtered or ALD film isn't made so, and its structure may differ.", "known_errors": "At 34 sites r²SCAN's search was repeated with twice the effort and another seed. Of their 50 lowest barriers, 37 stayed within 0.05 eV. The rest moved by a median of 24%, and three several-fold, mostly as the defect began in another form. At the full cutoff and with opposite finite differences, 12 hops' r²SCAN prefactors moved by 0.08 of a decade (root mean square; 20%), but the harmonic approximation itself wasn't tested. Converged again in cells eight times as large, in r²SCAN at the lower cutoff, 61 barriers moved by 0.10 eV (root mean square; 12% of their mean), and most where the defect rearranges the film widely. Nine more had saddles whose filled level lay over r²SCAN's conduction edge or within 0.3 eV of it, and at least four of those ionised. Even with their electrons kept at the defect, the nine fell by 25% on average (17% in HSE06 at those structures), and two by over 75%. At the same structures, 31 r²SCAN barriers differed in VASP by 0.05 eV (root mean square; 6%). Against the RPA at the same structures, 36 barriers of defects with H were on average 12% lower in r²SCAN, and 7 to 8% in HSE06 and DD-PBE0, while HISS's scattered by 12%. For 24 of bare vacancies, the root mean square difference was 5% in HSE06 and DD-PBE0, 10% in r²SCAN and 14% in HISS. ", "lab_check": "We found no measured barrier or rate that is known to be this defect's, so these values are unchecked. Models of films' anneals and transistors' drift that were built on like calculations have missed their tests against measurements.", "cell": {"atoms": "In60 Ga6 Zn6 O105", "side_Å": 13.24, "film's_density_g/cm³": 6.57}, "site": "cell 3, site 87 (In4), an O that was chosen at random, apart from its cell's others", "charges": [{"charge": "+2", "start": {"vacant_O_site_in_the_perfect_film,_which_isn't_the_chosen_one": {"its_metals_(and_how_many_O_each_has)": "Zn at 1.98 Å (5 O), In at 2.13 Å (6 O), In at 2.15 Å (6 O), In at 2.22 Å (7 O)", "Bader_charge_e": -1.28, "electron's_potential_energy_over_the_mean_at_O_eV": 0.34}}, "search": "21 relaxations at neighbouring places, 46 NEBs and 52 saddles, after pooling with another search in this cell", "hops": [{"hop": "the vacancy moves", "saddles_on_the_way": 2, "film's_change": {"furthest_move": "O by 3.13 Å", "move_over_0.5_Å": "7 O", "bonds_broken": "2 In–O, 1 Ga–O and 1 Zn–O", "bonds_made": "5 In–O, 1 Ga–O and 1 Zn–O"}, "saddle": {"its_unstable_mode_moves_most": "O", "moving_O's_metals": "In at 2.16 Å (5 O), In at 2.28 Å (6 O), In at 2.33 Å (5 O), Ga at 2.34 Å (5 O)", "atoms_within_3.5_Å_of_the_moving_O_xyz": "O 0.00 0.00 0.00; In 0.20 -1.75 -1.25; In -0.87 1.24 -1.70; In 1.03 1.87 0.94; Ga -1.67 0.55 1.55; O -2.31 1.13 -0.10; O -0.21 1.23 2.56; O 0.23 2.76 -0.78; O 1.50 -2.52 0.12; O -0.82 -0.66 -2.79; Zn 0.73 -2.35 1.83; O 2.98 1.22 0.81", "imaginary_wavenumber_cm⁻¹": 96}, "end": {"metals_about_the_emptied_site": "In3Zn"}, "end_over_the_start_eV": {"r²SCAN": 0.56, "HSE06": 0.59, "DD-PBE0": 0.6, "HISS": 0.62, "HSE06, relaxed": 0.59}, "barrier_eV": {"r²SCAN": 0.98, "HSE06": 1.05, "DD-PBE0": 1.05, "HISS": 1.12, "HSE06, relaxed": 1.04}, "barrier's_range_across_methods": {"eV": 0.14, "percent_of_their_mean": 13}, "zero-point_change_eV": 0.0, "rates": {"100 °C": {"prefactor_THz": 0.53, "log10_of_the_rate_per_second": {"r²SCAN": -1.5, "HSE06": -2.5, "DD-PBE0": -2.5, "HISS": -3.4, "HSE06, relaxed": -2.3}, "range_in_decades": 1.9}, "250 °C": {"prefactor_THz": 0.52, "log10_of_the_rate_per_second": {"r²SCAN": 2.3, "HSE06": 1.6, "DD-PBE0": 1.6, "HISS": 1.0, "HSE06, relaxed": 1.7}, "range_in_decades": 1.4}, "400 °C": {"prefactor_THz": 0.52, "log10_of_the_rate_per_second": {"r²SCAN": 4.4, "HSE06": 3.9, "DD-PBE0": 3.8, "HISS": 3.4, "HSE06, relaxed": 4.0}, "range_in_decades": 1.1}}}, {"hop": "the vacancy moves", "saddles_on_the_way": 3, "film's_change": {"furthest_move": "O by 2.48 Å", "move_over_0.5_Å": "6 O", "bonds_broken": "4 In–O and 2 Ga–O", "bonds_made": "4 In–O, 1 Ga–O and 1 Zn–O"}, "saddle": {"its_unstable_mode_moves_most": "O", "moving_O's_metals": "Zn at 2.02 Å (5 O), In at 2.07 Å (6 O), In at 2.09 Å (5 O)", "atoms_within_3.5_Å_of_the_moving_O_xyz": "O 0.00 0.00 0.00; Zn 1.36 -0.21 1.48; In -1.53 -1.22 0.68; In 1.30 0.48 -1.57; O 2.40 -0.77 -0.20; O -0.22 -1.02 2.46; O -1.15 2.48 -0.56; Ga -0.88 2.39 1.25; In 1.24 -2.59 -0.48; O -2.99 0.01 -0.30; O 0.04 -2.32 -2.15; O -0.25 -3.22 0.86; O 0.81 2.64 1.91; O 1.93 2.50 -1.22; O 0.09 1.32 -3.16; O -2.31 1.48 2.07", "imaginary_wavenumber_cm⁻¹": 91}, "end": {"metals_about_the_emptied_site": "In3Ga"}, "end_over_the_start_eV": {"r²SCAN": 0.79, "HSE06": 0.88, "DD-PBE0": 0.87, "HISS": 0.97, "HSE06, relaxed": 0.88}, "barrier_eV": {"r²SCAN": 1.19, "HSE06": 1.18, "DD-PBE0": 1.18, "HISS": 1.15, "HSE06, relaxed": 1.18}, "barrier's_range_across_methods": {"eV": 0.04, "percent_of_their_mean": 3}, "zero-point_change_eV": 0.0, "rates": {"100 °C": {"prefactor_THz": 3.4, "log10_of_the_rate_per_second": {"r²SCAN": -3.5, "HSE06": -3.4, "DD-PBE0": -3.3, "HISS": -3.0, "HSE06, relaxed": -3.4}, "range_in_decades": 0.5}, "250 °C": {"prefactor_THz": 3.6, "log10_of_the_rate_per_second": {"r²SCAN": 1.1, "HSE06": 1.2, "DD-PBE0": 1.2, "HISS": 1.5, "HSE06, relaxed": 1.2}, "range_in_decades": 0.4}, "400 °C": {"prefactor_THz": 3.7, "log10_of_the_rate_per_second": {"r²SCAN": 3.7, "HSE06": 3.8, "DD-PBE0": 3.8, "HISS": 3.9, "HSE06, relaxed": 3.7}, "range_in_decades": 0.3}}}, {"hop": "the vacancy moves", "saddles_on_the_way": 3, "at_the_highest": "a rearrangement on the way", "film's_change": {"furthest_move": "O by 3.14 Å", "move_over_0.5_Å": "8 O, 1 In and 1 Ga", "bonds_broken": "7 In–O and 1 Ga–O", "bonds_made": "8 In–O and 1 Zn–O"}, "saddle": {"its_unstable_mode_moves_most": "O", "moving_O's_metals": "Ga at 1.77 Å (4 O), Zn at 2.05 Å (5 O), In at 2.14 Å (6 O)", "atoms_within_3.5_Å_of_the_moving_O_xyz": "O 0.00 0.00 0.00; Ga -0.30 1.74 -0.13; Zn 1.65 -1.09 0.55; In -1.19 -1.65 -0.63; O -0.06 -2.18 1.13; In -1.16 -0.80 2.41; O -0.75 2.15 -1.88; O 1.10 2.69 0.55; O 2.70 -0.79 -1.05; O -2.66 -0.35 -1.40; In 1.51 -0.28 -2.64; O 0.17 -2.05 -2.34; O -1.88 2.50 0.50; O -2.68 -1.44 1.15; O 0.39 0.38 3.26; O 2.88 0.00 1.65", "imaginary_wavenumber_cm⁻¹": 118}, "end": {"metals_about_the_emptied_site": "In3Ga"}, "end_over_the_start_eV": {"r²SCAN": 0.95, "HSE06": 1.15, "DD-PBE0": 1.14, "HISS": 1.34, "HSE06, relaxed": 1.14}, "barrier_eV": {"r²SCAN": 1.38, "HSE06": 1.42, "DD-PBE0": 1.42, "HISS": 1.53, "HSE06, relaxed": 1.44}, "barrier's_range_across_methods": {"eV": 0.15, "percent_of_their_mean": 10}, "zero-point_change_eV": -0.04, "other_saddles_that_slow_it": [{"over_r²SCAN's_highest_eV": {"r²SCAN": -0.08, "HSE06": -0.15, "DD-PBE0": -0.15, "HISS": -0.27}, "imaginary_wavenumber_cm⁻¹": 65, "zero-point_change_eV": 0.0, "prefactor_THz": {"100 °C": 25.0, "250 °C": 27.0, "400 °C": 29.0}}], "rates": {"100 °C": {"prefactor_THz": 34.0, "log10_of_the_rate_per_second": {"r²SCAN": -5.1, "HSE06": -5.7, "DD-PBE0": -5.7, "HISS": -7.1, "HSE06, relaxed": -5.9}, "range_in_decades": 1.9}, "250 °C": {"prefactor_THz": 32.0, "log10_of_the_rate_per_second": {"r²SCAN": 0.1, "HSE06": -0.2, "DD-PBE0": -0.2, "HISS": -1.2, "HSE06, relaxed": -0.4}, "range_in_decades": 1.3}, "400 °C": {"prefactor_THz": 31.0, "log10_of_the_rate_per_second": {"r²SCAN": 3.1, "HSE06": 2.8, "DD-PBE0": 2.8, "HISS": 2.1, "HSE06, relaxed": 2.7}, "range_in_decades": 1.0}}, "notes": ["Its rates count the other saddle given too, while the barrier and the prefactor beside them are those of r²SCAN's highest alone. A height over it is from single points at both saddles, as the search left them, with spin tested only at a narrow gap. Relaxed HSE06 takes HSE06's."]}, {"hop": "the vacancy moves", "saddles_on_the_way": 4, "film's_change": {"furthest_move": "O by 2.38 Å", "move_over_0.5_Å": "10 O and 2 In", "bonds_broken": "8 In–O and 2 Ga–O", "bonds_made": "9 In–O, 1 Ga–O and 1 Zn–O"}, "saddle": {"its_unstable_mode_moves_most": "O", "moving_O's_metals": "In at 2.01 Å (6 O), In at 2.05 Å (6 O), In at 2.57 Å (5 O), In at 2.61 Å (6 O)", "atoms_within_3.5_Å_of_the_moving_O_xyz": "O 0.00 0.00 0.00; In -1.31 1.11 1.04; In 1.34 -1.06 -1.12; In 1.75 1.87 0.22; O 2.56 -0.12 0.53; In -0.50 -2.11 1.45; O -2.87 -0.02 -0.24; O 1.35 -2.71 0.27; O 0.58 2.33 1.86; O -1.88 -0.75 2.30; O 0.88 -0.09 -2.98; In -2.15 -1.84 -1.41; O -0.17 -2.50 -1.98; O 0.98 -1.40 2.88; O -1.53 3.00 0.14", "imaginary_wavenumber_cm⁻¹": 169}, "end": {"metals_about_the_emptied_site": "In4"}, "end_over_the_start_eV": {"r²SCAN": 1.25, "HSE06": 1.38, "DD-PBE0": 1.39, "HISS": 1.55, "HSE06, relaxed": 1.39}, "barrier_eV": {"r²SCAN": 1.6, "HSE06": 1.72, "DD-PBE0": 1.72, "HISS": 1.85, "HSE06, relaxed": 1.73}, "barrier's_range_across_methods": {"eV": 0.25, "percent_of_their_mean": 15}, "zero-point_change_eV": -0.04, "rates": {"100 °C": {"prefactor_THz": 18.0, "log10_of_the_rate_per_second": {"r²SCAN": -8.3, "HSE06": -10.0, "DD-PBE0": -10.0, "HISS": -11.8, "HSE06, relaxed": -10.0}, "range_in_decades": 3.4}, "250 °C": {"prefactor_THz": 16.0, "log10_of_the_rate_per_second": {"r²SCAN": -2.2, "HSE06": -3.4, "DD-PBE0": -3.4, "HISS": -4.6, "HSE06, relaxed": -3.4}, "range_in_decades": 2.5}, "400 °C": {"prefactor_THz": 16.0, "log10_of_the_rate_per_second": {"r²SCAN": 1.2, "HSE06": 0.3, "DD-PBE0": 0.3, "HISS": -0.7, "HSE06, relaxed": 0.3}, "range_in_decades": 1.9}}}]}, {"charge": "0", "start": {"vacant_O_site_in_the_perfect_film": {"its_metals_(and_how_many_O_each_has)": "In at 2.11 Å (5 O), In at 2.18 Å (6 O), In at 2.20 Å (5 O), In at 2.44 Å (7 O)", "Bader_charge_e": -1.3, "electron's_potential_energy_over_the_mean_at_O_eV": 0.02}, "trapped_electrons": {"of_the_highest_filled_level": "In with 4 O has 22% (and gains 0.65 e), In with 5 O has 8% (and gains 0.23 e)", "closest_of_those_metals": "In–In at 3.31 Å, against 3.67 in the perfect film"}}, "search": "15 relaxations at neighbouring places, 10 NEBs and 13 saddles", "ionising": "It can give electrons to the conduction band. In r²SCAN the lowest such way found has its top 0.03 eV over the start. That is only an upper bound, and has no rate, since the band lies well over its true edge at this k-point.", "hops": "None with a converged saddle and its electrons trapped all the way was found within about 3.5 eV, which doesn't show that there is none."}], "note_on_the_runs": "A run of rough relaxations has up to four, with the time of all and the steps of the longest.", "run_times": ["rough r²SCAN relaxations of a search, in our DFT code, 11 runs (176 atoms): 190 to 500 s each on 8 vCPUs (AMD EPYC).", "rough r²SCAN bands, with their saddles and descents, in our DFT code, 56 runs (176 atoms): 114 to 2,055 s each on 8 vCPUs (AMD EPYC, Intel Xeon).", "a rough r²SCAN saddle and its descents, in our DFT code (176 atoms): 1,016 s on 4 vCPUs (Intel Xeon).", "r²SCAN saddle search and single point, in our DFT code, 5 runs (176 atoms): 265 to 988 s each on 8 vCPUs (AMD EPYC).", "single points in HSE06, DD-PBE0, HISS, with the search for lower states, in our DFT code, 2 runs (176 atoms): 40 to 41 s each on one H100.", "HSE06 saddle search and single point, in our DFT code (176 atoms): 39 s on one H100.", "r²SCAN relaxation and single point, in our DFT code, 4 runs (176 atoms): 230 to 381 s each on 8 vCPUs (AMD EPYC).", "HSE06 relaxation and single point, in our DFT code (176 atoms): 23 s on one H100.", "the whole cell's rough r²SCAN force constants, by finite differences, in our DFT code, 4 runs (176 atoms): 198 to 225 s each on one H200.", "the whole cell's rough r²SCAN force constants, by finite differences, in our DFT code, 2 runs (176 atoms): 198 to 232 s each on one H100.", "single points in HSE06, DD-PBE0, HISS, with the search for lower states, in our DFT code, 6 runs (176 atoms): 38 to 40 s each on one H200.", "HSE06 saddle search and single point, in our DFT code, 3 runs (176 atoms): 29 to 32 s each on one H200.", "HSE06 relaxation and single point, in our DFT code, 3 runs (176 atoms): 24 to 28 s each on one H200.", "single points in r²SCAN, HSE06, DD-PBE0, HISS, with the search for lower states, in our DFT code, 2 runs (176 atoms): 47 to 48 s each on one H100."]}